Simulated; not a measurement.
{"formula": "Sc6MoAs2", "space_group": "P-62m", "property": "Bader charges", "method": {"name": "r²SCAN, with Bader's analysis of the density", "program": "our DFT code", "known_error": "In our tests on over 100 crystals, our DFT code's and VASP's mean charges of an element differed by 0.01 e in the median, and by about 0.3 e at most, in perchlorates, where our DFT code's match a calculation with all the electrons."}, "notes": ["Sites are numbered by element in the order of the structure's list, and are given only where an element's atoms differ by 0.05 e or more.", "A Bader charge is not an oxidation state: in a salt it's usually smaller, and in an alloy it also counts how the atoms share the space.", "Our own script averages the atoms' charges, and gives any maximum of the density on a bond between two like atoms of a non-metal or metalloid to those atoms.", "Electrons between the atoms, as in an electride, count as an atom's unless the density has a maximum there."], "structure": {"cell": {"a": 7.31, "c": 4.016}, "sites": [["Sc", "3f", 0.4089, 0, 0], ["Sc", "3g", 0.7536, 0, 0.5], ["Mo", "1a", 0, 0, 0], ["As", "2d", "1/3", "2/3", 0.5]], "relaxed_in": "r²SCAN", "starting_structure": "a guess, made by putting other elements into another crystal's structure, and relaxing or resizing it with learned potentials"}, "values": {"mean_charges_e": {"Sc": 1.33, "Mo": -3.8, "As": -2.1}, "charges_of_unlike_sites_e": {"Sc1": 1.4, "Sc2": 1.26}, "mean_basin_volumes_Å3": {"Sc": 13.1, "Mo": 42.3, "As": 32.5}}, "ground_state": {"method": "r²SCAN", "program": "our DFT code", "energy_above_hull_meV_per_atom": 0, "magnetic_order": "none"}, "run_times": {"this_property": ["Our DFT code, r²SCAN single point with Bader charges (9 atoms, 588 k-points): 34 s on 4 vCPUs (AMD EPYC)."]}}